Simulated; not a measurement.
{"property": "cleavage with guests", "host": "Mo", "host_structure": "bcc", "plane": "(1 0 0)", "guest": "Cu on Mo sites", "coverage": "2.52 per nm², which is 1 in 4 of the plane's own cells", "series": ["The cleavage of bcc Mo on (1 0 0), with guests on Mo sites, 1 in 4 cells", "The cleavage of bcc Mo on (1 0 0), with Cu on Mo sites"], "definition": "The guests lie in an ordered sheet at the cut. The work of separation is the energy to part the crystal at a cut, per unit area, and so is the sum of the two new faces' energies. The rigid one moves the two sides apart with no atom relaxed, and the traction is its slope with the opening. The relaxed work's change for each guest is the guest's energy on the new face less that in the crystal, which is the segregation energy in Rice and Wang's theory of embrittlement. A negative one weakens the crystal. The number of guests is fixed, as in a fast fracture, and every cell is neutral. The relaxed work takes them from their lowest form in the crystal to their lowest on a face, and the rigid one parts the crystal as it has relaxed around them. The rigid values are those of one cut. The cut one layer further along, or one that leaves the guests on the other half, can be weaker. Other defects of the same atoms in the crystal, such as an interstitial guest beside a vacancy, weren't searched, and may be lower. The z axis is the plane's normal, so a slab's upper face is (1 0 0).", "method": "r²SCAN in VASP 6.6.1 (a patched build), on 40 sites that are 15.8 Å thick, in a cell of 6.30 × 6.30 Å, with about 12.5 Å of vacuum once they're apart. The learned potential PET-MAD ranked the plane's cuts, of which r²SCAN's lowest was taken, and searched the clean faces for a reconstruction in this cell. It then relaxed the guest from the faces' outermost Mo sites, and from each sort of Mo site in the crystal, in 22 relaxations. r²SCAN relaxed the lowest forms, and every value and structure here is DFT's. In the crystal the plane's lattice and the cell's lean were held, and its height relaxed on the coarser mesh, so the traction at no opening isn't quite zero. The guest was given no moment of its own in its relaxations. In the guest's relaxations, the host's own atoms were given moments only on a face whose clean form has some. Proposed forms in which a layer peels off, or a whole dense plane of a clean face slides onto other sites, were left out, since in a metastable crystal they begin another phase. The slab's middle, with 8 of its atoms, was held as in the crystal. The rest was relaxed on 18 k-points, and the energy is on 49 k-points, with Methfessel–Paxton smearing of 0.16 eV and, where its faces differ, a dipole correction. A relaxation had that only if the slab has a gap and its two vacuum levels differ by over 1 eV. The closed cell has the same points in the plane, and its cut was opened by lengthening its third vector, with fewer points along that as it opens, which can move the curve's tail by up to 3% of the work. All values are from plane waves to 600 eV and the PAW datasets Mo_sv_GW and Cu_GW. Stresses were corrected for the basis's Pulay stress. Moments, parallel on each face, were tried on any d elements among the atoms that lose bonds. A magnetic state is given if it's over 4 meV lower, so where moments are just setting in, a traction can be too high by a few per cent of the peak. PBEsol, RPBE and r²SCAN+rVV10 repeated the key energies, and the traction at r²SCAN's peak, as single points on its structures, strained to their own lattices, but for r²SCAN+rVV10, which is on r²SCAN's. The other functionals had the starting moments of r²SCAN's magnetic states, and tried no others. Bader's charges are from critic2. Neighbours are listed out to 3.33 Å, or to 1.22 times the nearest one's distance if that is more, and gaps are those on the k-mesh. There is no spin–orbit coupling, zero-point motion or temperature.", "known_errors": "On the cases calculated so far, the main method missed its check against published measurements, most of them taken from abstracts or at second hand: against solutes' measured enthalpies of segregation to elements' surfaces, the sign was right in 63 of 69. The size was off by 85% (0.33 eV) at the median of 30, and typically 1.7 times the measured one, and the order was right in 87% of the pairs whose measurements differ by over 30%. In a few tests, a finer k-mesh, a thicker slab or single points in a second code, our DFT code, moved a guest's change in the relaxed work by about 0.01 eV, or under 1% of its cell's work. A harder search of 9 random cases moved none by over 0.01 eV. Those forms are included, but a face, or a guest on a site, may have a lower one too. The changes in the rigid work and the traction depend far more on the guest's form, and on how it lies to the cut: with N in AlN, two equally low forms give the first as 0.0 and −1.0 eV. ", "doubts": ["Some of these results are doubtful; see the notes after them."], "change_in_the_relaxed_work_eV_per_guest": {"r2SCAN": -1.94, "PBEsol": -1.97, "RPBE": -1.9, "r2SCAN+rVV10": -1.97}, "agreement_on_that_change": "The methods agree on the sign. They span 0.07 eV, or 4% of their mean size.", "change_in_the_relaxed_work_percent": {"r2SCAN": -11.5, "PBEsol": -11.4, "RPBE": -12.7, "r2SCAN+rVV10": -10.6}, "change_in_the_rigid_work_eV_per_guest": {"r2SCAN": -2.17, "PBEsol": -2.0, "RPBE": -2.05, "r2SCAN+rVV10": -2.21}, "change_in_the_peak_traction_percent": {"r2SCAN": -9.1, "PBEsol": -7.9, "RPBE": -9.5, "r2SCAN+rVV10": -8.7}, "agreement_on_the_traction's_change": "The methods agree on the sign. They span 1.6 percentage points, or 18% of their mean size.", "relaxed_work_of_separation_J_per_m2": {"with_guests": {"r2SCAN": 6.02, "PBEsol": 6.28, "RPBE": 5.2, "r2SCAN+rVV10": 6.69}, "clean": {"r2SCAN": 6.81, "PBEsol": 7.08, "RPBE": 5.96, "r2SCAN+rVV10": 7.48}}, "peak_traction_GPa": {"with_guests": {"r2SCAN": 39.0, "PBEsol": 38.9, "RPBE": 33.6, "r2SCAN+rVV10": 40.7}, "clean": {"r2SCAN": 42.9, "PBEsol": 42.2, "RPBE": 37.1, "r2SCAN+rVV10": 44.6}}, "cut": {"bonds_broken_in_the_cell": "16 Mo–Mo of 2.73 Å, 8 Mo–Mo of 3.15 Å", "outermost_atoms": "4 Mo on both faces", "gap_between_its_atomic_planes_ang": 1.58}, "perfect_crystal_r2SCAN": {"space_group": "Im-3m (229)", "conventional_cell_to_which_the_indices_refer": {"a_ang": 3.151}, "atoms": [{"element": "Mo", "neighbours_ang": "8 Mo at 2.729, 6 Mo at 3.151", "bader_charge_e": 0.0}]}, "guest_in_the_crystal_r2SCAN": {"distance_from_the_cut's_middle_ang": 0.78, "neighbours_ang": "8 Mo at 2.743, 2 Mo at 3.068, 4 Mo at 3.151", "bader_charge_e": -0.39, "expansion_along_the_normal_ang": -0.05, "starts_on_the_coarser_mesh": [{"start": "one of the search's", "ended": "as the one given"}], "structure": {"cell_ang": [[6.303, 0.0, 0.0], [0.0, 6.303, 0.0], [0.0, 0.0, 15.704]], "atoms_ang": ["Mo 1.561 -1.561 0.784", "Mo 3.151 -3.151 2.283", "Mo 4.726 -4.726 3.918", "Mo 6.303 -6.303 5.491", "Mo 7.878 -7.878 7.067", "Mo 9.454 -9.454 8.658", "Mo 11.029 -11.029 10.215", "Mo 12.606 -12.606 11.771", "Mo 14.167 -14.167 13.349", "Mo 1.561 1.561 0.784", "Mo 3.151 0.000 2.352", "Mo 4.726 -1.577 3.918", "Mo 6.303 -3.151 5.496", "Mo 7.878 -4.727 7.067", "Mo 9.454 -6.303 8.637", "Mo 11.029 -7.880 10.215", "Mo 12.606 -9.454 11.782", "Mo 14.167 -11.045 13.349", "Mo 15.757 -12.606 14.918", "Mo 4.742 -1.561 0.784", "Mo 6.303 -3.151 2.352", "Mo 7.880 -4.726 3.918", "Mo 9.454 -6.303 5.496", "Mo 11.030 -7.878 7.067", "Mo 12.606 -9.454 8.637", "Mo 14.182 -11.029 10.215", "Mo 15.757 -12.606 11.782", "Mo 17.347 -14.167 13.349", "Mo 18.908 -15.757 14.918", "Mo 4.742 1.561 0.784", "Mo 6.303 0.000 2.363", "Mo 7.880 -1.577 3.918", "Mo 9.454 -3.151 5.476", "Mo 11.030 -4.727 7.067", "Mo 12.606 -6.303 8.642", "Mo 14.182 -7.880 10.215", "Mo 15.757 -9.454 11.851", "Mo 17.347 -11.045 13.349", "Mo 18.908 -12.606 14.918", "Cu 15.757 -15.757 14.918"]}}, "guest_on_a_face_r2SCAN": {"face": "upper", "height_over_the_host's_outermost_atom_ang": -0.01, "neighbours_ang": "4 Mo at 2.617, 1 Mo at 2.935, 2 Mo at 3.140, 2 Mo at 3.162", "bader_charge_e": -0.39, "work_function_eV": {"upper_face": 3.67, "lower_face": 3.98}, "starts_on_the_coarser_mesh": [{"start": "one of the search's", "ended": "as the one given"}], "structure": {"cell_ang": [[6.303, 0.0, 0.0], [0.0, 6.303, 0.0], [0.0, 0.0, 26.7]], "atoms_ang": ["Mo 1.744 -1.405 6.363", "Mo 3.138 -3.165 7.793", "Mo 4.729 -4.726 9.408", "Mo 6.299 -6.307 10.968", "Mo 7.879 -7.879 12.553", "Mo 9.454 -9.454 14.128", "Mo 11.029 -11.028 15.727", "Mo 12.607 -12.605 17.239", "Mo 14.166 -14.160 18.902", "Mo 1.401 1.400 6.363", "Mo 3.159 0.006 7.797", "Mo 4.723 -1.580 9.408", "Mo 6.302 -3.154 10.963", "Mo 7.879 -4.727 12.553", "Mo 9.454 -6.303 14.128", "Mo 11.029 -7.879 15.728", "Mo 12.608 -9.452 17.252", "Mo 14.165 -11.047 18.904", "Mo 15.763 -12.592 20.238", "Mo 4.553 -1.750 6.365", "Mo 6.309 -3.144 7.797", "Mo 7.875 -4.731 9.407", "Mo 9.452 -6.304 10.963", "Mo 11.030 -7.879 12.553", "Mo 12.606 -9.454 14.128", "Mo 14.187 -11.025 15.729", "Mo 15.760 -12.604 17.252", "Mo 17.353 -14.162 18.904", "Mo 18.922 -15.752 20.238", "Mo 4.899 1.743 6.363", "Mo 6.293 -0.010 7.800", "Mo 7.880 -1.575 9.408", "Mo 9.452 -3.154 10.955", "Mo 11.030 -4.727 12.553", "Mo 12.606 -6.303 14.128", "Mo 14.184 -7.880 15.727", "Mo 15.759 -9.453 17.298", "Mo 17.355 -11.046 18.902", "Mo 18.897 -12.617 20.242", "Cu 15.760 -15.755 20.233"]}}, "clean_slab_r2SCAN": {"work_function_eV": 3.97, "largest_move_from_the_crystal's_sites_ang": 0.27, "gain_over_the_plane's_own_cell_by_reconstructing_J_per_m2": 0.15}, "rigid_opening_with_guests_r2SCAN": {"columns": ["opening_ang", "energy_J_per_m2", "traction_GPa", "largest_moment_muB"], "rows": ["0 | 0.0 | -0.06 | –", "0.25 | 0.374 | 26.9 | –", "0.45 | 1.023 | 36.5 | –", "0.65 | 1.789 | 39.0 | –", "0.9 | 2.737 | 36.2 | –", "1.4 | 4.28 | 25.4 | –", "2.2 | 5.66 | 11.1 | 0.94", "apart | 6.696 | – | 1.12"]}, "rigid_opening_clean_r2SCAN": {"columns": ["opening_ang", "energy_J_per_m2", "traction_GPa", "largest_moment_muB"], "rows": ["0 | 0.0 | -0.46 | –", "0.25 | 0.418 | 31.0 | –", "0.45 | 1.153 | 40.9 | –", "0.65 | 2.0 | 42.9 | –", "0.9 | 3.052 | 40.6 | –", "1.4 | 4.792 | 29.3 | –", "2.2 | 6.391 | 12.4 | 0.62", "apart | 7.573 | – | 0.74"]}, "notes_on_the_results": {"doubts": ["From either of two starts, a single point for PBEsol's value kept under half the moments of the state that it repeats, so it may be another magnetic state's.", "From either of two starts, a single point for RPBE's value kept under half the moments of the state that it repeats, so it may be another magnetic state's.", "r²SCAN gave the host's atoms at the faces moments of up to 1.12 μB, though the crystal isn't a magnet. It tends to overstate metals' magnetism."]}, "run_times": ["r²SCAN relaxation of the crystal, in VASP (1 atoms): 178 s on 16 vCPUs (AMD EPYC).", "a search of cuts and their faces on the learned potential PET-MAD (10 atoms): 68 s on 16 vCPUs (Intel Xeon).", "r²SCAN relaxation of a slab, in VASP (10 atoms): 504 s on 16 vCPUs (AMD EPYC).", "r²SCAN trial of moments, in VASP (10 atoms): 2,384 s on 16 vCPUs (AMD EPYC).", "r²SCAN relaxation of a slab, from a shake, in VASP (10 atoms): 1,091 s on 16 vCPUs (AMD EPYC).", "a search of faces in a wider cell on the learned potential PET-MAD (40 atoms): 252 s on 16 vCPUs (Intel Xeon).", "r²SCAN relaxation of a slab, in VASP, 3 runs (40 atoms): 1,081 to 4,194 s each on 32 vCPUs (AMD EPYC).", "r²SCAN trial of moments, in VASP (40 atoms): 6,161 s on 32 vCPUs (AMD EPYC).", "r²SCAN relaxation of a slab, from a shake, in VASP (40 atoms): 6,433 s on 32 vCPUs (AMD EPYC).", "a search of a guest's sites on the learned potential PET-MAD (40 atoms): 62 s on 16 vCPUs (Intel Xeon).", "r²SCAN single point of the closed cell, in VASP, 3 runs (40 atoms): 1,000 to 1,833 s each on 32 vCPUs (AMD EPYC).", "r²SCAN single point of a slab, in VASP, 4 runs (40 atoms): 3,921 to 10,734 s each on 32 vCPUs (AMD EPYC, Intel Xeon).", "r²SCAN single point of a partly opened cut, in VASP, 12 runs (40 atoms): 1,356 to 7,210 s each on 32 vCPUs (AMD EPYC).", "PBEsol relaxation of the crystal, in VASP (1 atoms): 78 s on 16 vCPUs (AMD EPYC).", "PBEsol single point of the closed cell, in VASP, 2 runs (40 atoms): 855 to 1,268 s each on 32 vCPUs (AMD EPYC, Intel Xeon).", "PBEsol single point of a slab, in VASP, 6 runs (40 atoms): 1,818 to 4,566 s each on 32 vCPUs (AMD EPYC).", "PBEsol single point of a partly opened cut, in VASP, 2 runs (40 atoms): 907 to 1,006 s each on 32 vCPUs (AMD EPYC, Intel Xeon).", "RPBE relaxation of the crystal, in VASP (1 atoms): 36 s on 16 vCPUs (AMD EPYC).", "RPBE single point of the closed cell, in VASP, 2 runs (40 atoms): 942 to 1,039 s each on 32 vCPUs (Intel Xeon).", "RPBE single point of a slab, in VASP, 6 runs (40 atoms): 1,734 to 5,125 s each on 32 vCPUs (AMD EPYC, Intel Xeon).", "RPBE single point of a partly opened cut, in VASP, 2 runs (40 atoms): 847 to 1,048 s each on 32 vCPUs (AMD EPYC, Intel Xeon).", "r²SCAN+rVV10 single point of the closed cell, in VASP, 2 runs (40 atoms): 1,224 to 1,560 s each on 32 vCPUs (AMD EPYC).", "r²SCAN+rVV10 single point of a slab, in VASP, 4 runs (40 atoms): 1,966 to 5,508 s each on 32 vCPUs (AMD EPYC).", "r²SCAN+rVV10 single point of a partly opened cut, in VASP, 2 runs (40 atoms): 1,315 to 1,623 s each on 32 vCPUs (AMD EPYC).", "r²SCAN relaxation of the crystal with its guest, in VASP (40 atoms): 2,539 s on 32 vCPUs (AMD EPYC)."]}